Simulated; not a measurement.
{"series": "Ordered monolayers: R = ethyl; bare RuAl(110); 5.32 molecules per nm²", "what_changes": "the head", "about": "These values are gathered from the members' own records, and the series may have further members that aren't given here. A pair of members is compared in the methods that have both. The methods disagree on it if two put it in opposite orders, each by more than any stated margin, and it's otherwise too close to tell if one is within that margin. Signs are counted likewise. A percentage is null where the mean size is within the margin. Agreement between methods doesn't show that they're right.", "quantities": [{"quantity": "the energy of the equation, per molecule, in eV", "methods_and_checks": ["Plane-wave PAW DFT in VASP 6.6.1, at 0 K with no vibrations. rev-vdW-DF2 relaxed the structures, and r²SCAN+rVV10, optB88-vdW and BEEF-vdW are single points on those. These calculations missed our marks against measured monolayers, as their changes of work function are off by 69 to 87%, mostly too negative, and their energies are unchecked. A second, harder search of 55 random layers found a packing over 0.1 eV lower for 3 of them, by up to 0.3 eV (16%). It moved their changes of work function, which depend strongly on the packing, by about 0.14 eV (12%) on average, and by up to 1.6 eV."], "members": [{"member": "R–COOH → RCOO* + ½ H₂", "rev-vdW-DF2": -1.48, "r²SCAN+rVV10": -1.54, "optB88-vdW": -1.68, "BEEF-vdW": -1.15}, {"member": "R–SH → RS* + ½ H₂", "rev-vdW-DF2": -2.12, "r²SCAN+rVV10": -2.21, "optB88-vdW": -2.1, "BEEF-vdW": -1.7}], "agreement": {"margin": 0.1, "all methods": {"on_each_member's_sign": {"agree": 2, "disagree": 0}, "on_each_pair's_order": {"agree": 1, "disagree": 0}}, "r²SCAN+rVV10 against rev-vdW-DF2": {"on_each_member's_sign": {"agree": 2, "disagree": 0}, "on_each_pair's_order": {"agree": 1, "disagree": 0}, "mean_difference": -0.075, "mean_absolute_difference_as_percent_of_the_mean_size": 4.2, "mean_absolute_difference_in_changes_between_members_as_percent_of_their_mean_size": 4.7}, "optB88-vdW against rev-vdW-DF2": {"on_each_member's_sign": {"agree": 2, "disagree": 0}, "on_each_pair's_order": {"agree": 1, "disagree": 0}, "mean_difference": -0.09, "mean_absolute_difference_as_percent_of_the_mean_size": 6.1, "mean_absolute_difference_in_changes_between_members_as_percent_of_their_mean_size": 34.4}, "BEEF-vdW against rev-vdW-DF2": {"on_each_member's_sign": {"agree": 2, "disagree": 0}, "on_each_pair's_order": {"agree": 1, "disagree": 0}, "mean_difference": 0.375, "mean_absolute_difference_as_percent_of_the_mean_size": 20.8, "mean_absolute_difference_in_changes_between_members_as_percent_of_their_mean_size": 14.1}}}, {"quantity": "the change of work function, in eV", "methods_and_checks": ["Plane-wave PAW DFT in VASP 6.6.1, at 0 K with no vibrations. rev-vdW-DF2 relaxed the structures, and r²SCAN+rVV10, optB88-vdW and BEEF-vdW are single points on those. These calculations missed our marks against measured monolayers, as their changes of work function are off by 69 to 87%, mostly too negative, and their energies are unchecked. A second, harder search of 55 random layers found a packing over 0.1 eV lower for 3 of them, by up to 0.3 eV (16%). It moved their changes of work function, which depend strongly on the packing, by about 0.14 eV (12%) on average, and by up to 1.6 eV."], "members": [{"member": "R–COOH → RCOO* + ½ H₂", "rev-vdW-DF2": -1.49, "r²SCAN+rVV10": -1.55, "optB88-vdW": -1.45, "BEEF-vdW": -1.38}, {"member": "R–SH → RS* + ½ H₂", "rev-vdW-DF2": -1.38, "r²SCAN+rVV10": -1.39, "optB88-vdW": -1.33, "BEEF-vdW": -1.24}], "agreement": {"margin": 0.3, "all methods": {"on_each_member's_sign": {"agree": 2, "disagree": 0}, "on_each_pair's_order": {"agree": 0, "disagree": 0, "too_close_to_tell": 1}}, "r²SCAN+rVV10 against rev-vdW-DF2": {"on_each_member's_sign": {"agree": 2, "disagree": 0}, "on_each_pair's_order": {"agree": 0, "disagree": 0, "too_close_to_tell": 1}, "mean_difference": -0.035, "mean_absolute_difference_as_percent_of_the_mean_size": 2.4, "mean_absolute_difference_in_changes_between_members_as_percent_of_their_mean_size": null}, "optB88-vdW against rev-vdW-DF2": {"on_each_member's_sign": {"agree": 2, "disagree": 0}, "on_each_pair's_order": {"agree": 0, "disagree": 0, "too_close_to_tell": 1}, "mean_difference": 0.045, "mean_absolute_difference_as_percent_of_the_mean_size": 3.1, "mean_absolute_difference_in_changes_between_members_as_percent_of_their_mean_size": null}, "BEEF-vdW against rev-vdW-DF2": {"on_each_member's_sign": {"agree": 2, "disagree": 0}, "on_each_pair's_order": {"agree": 0, "disagree": 0, "too_close_to_tell": 1}, "mean_difference": 0.125, "mean_absolute_difference_as_percent_of_the_mean_size": 8.7, "mean_absolute_difference_in_changes_between_members_as_percent_of_their_mean_size": null}}}]}